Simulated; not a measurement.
{"series": "Adsorption of O3 on monoclinic ZrO₂(001)", "what_changes": "how the surface is ended", "about": "These values are gathered from the members' own records, and the series may have further members that aren't given here. A pair of members is compared in the methods that have both. The methods disagree on it if two put it in opposite orders, each by more than any stated margin, and it's otherwise too close to tell if one is within that margin. Signs are counted likewise. A percentage is null where the mean size is within the margin. Agreement between methods doesn't show that they're right.", "quantities": [{"quantity": "adsorption energy, in eV", "methods_and_checks": ["Plane-wave PAW DFT, with one adsorbate in a periodic slab's cell. A learned potential proposed the poses, r²SCAN+rVV10 relaxed the best, and the other functionals took its lowest structure, which they relaxed again on metals and left as it was elsewhere, so another form may be lower in them. Each value is for the lowest structure found in which the adsorbate stays whole, counted from the clean slab and the free adsorbate, and is negative for binding. A member that reacted in every start, or in effect in its lowest structure, is missing. Reactions weren't searched for and no barrier was calculated, so a member with no remark on a lower product may be only metastable too. Members can also differ in their cell, as each one's coverage shows, and unlike surfaces in their slab's thickness and in how fully they're ended."], "members": [{"member": "bare monoclinic ZrO₂(001)", "note": "0.9 per nm²; O bonded to the surface's Zr at 2.19 Å, with 1 Zr–O bond of the slab opened; counted from a metastable form of the clean slab; the search also met a lower product of a reaction, at -2.19 eV in r²SCAN+rVV10", "r²SCAN+rVV10": -1.78, "rev-vdW-DF2": -1.39, "RPBE-D3": -0.79, "HSE06-D3": -1.77, "ωB97M-V": -2.0}, {"member": "fluorinated monoclinic ZrO₂(001), with 7.5 bridging F per nm²", "note": "0.9 per nm²; O bonded to the surface's Zr at 2.45 Å; its class is unchecked against measurements", "r²SCAN+rVV10": -0.74, "rev-vdW-DF2": -0.57, "RPBE-D3": -0.28, "HSE06-D3": -0.44, "ωB97M-V": -0.55}, {"member": "hydroxylated monoclinic ZrO₂(001), with 7.5 bridging OH per nm²", "note": "0.9 per nm²; O bonded to the surface's Zr at 2.47 Å, hydrogen-bonded; its class is unchecked against measurements", "r²SCAN+rVV10": -0.64, "rev-vdW-DF2": -0.55, "RPBE-D3": -0.35, "HSE06-D3": -0.3, "ωB97M-V": -0.31}], "agreement": {"margin": 0.05, "all methods": {"on_each_member's_sign": {"agree": 3, "disagree": 0}, "on_each_pair's_order": {"agree": 2, "disagree": 1}}, "rev-vdW-DF2 against r²SCAN+rVV10": {"on_each_member's_sign": {"agree": 3, "disagree": 0}, "on_each_pair's_order": {"agree": 2, "disagree": 0, "too_close_to_tell": 1}, "mean_difference": 0.217, "mean_absolute_difference_as_percent_of_the_mean_size": 20.6, "mean_absolute_difference_in_changes_between_members_as_percent_of_their_mean_size": 26.3}, "RPBE-D3 against r²SCAN+rVV10": {"on_each_member's_sign": {"agree": 3, "disagree": 0}, "on_each_pair's_order": {"agree": 2, "disagree": 1}, "mean_difference": 0.58, "mean_absolute_difference_as_percent_of_the_mean_size": 55.1, "mean_absolute_difference_in_changes_between_members_as_percent_of_their_mean_size": 61.4}, "HSE06-D3 against r²SCAN+rVV10": {"on_each_member's_sign": {"agree": 3, "disagree": 0}, "on_each_pair's_order": {"agree": 3, "disagree": 0}, "mean_difference": 0.217, "mean_absolute_difference_as_percent_of_the_mean_size": 20.6, "mean_absolute_difference_in_changes_between_members_as_percent_of_their_mean_size": 28.9}, "ωB97M-V against r²SCAN+rVV10": {"on_each_member's_sign": {"agree": 3, "disagree": 0}, "on_each_pair's_order": {"agree": 3, "disagree": 0}, "mean_difference": 0.1, "mean_absolute_difference_as_percent_of_the_mean_size": 23.4, "mean_absolute_difference_in_changes_between_members_as_percent_of_their_mean_size": 48.2}}}]}